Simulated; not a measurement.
{"series": "Wet etching by HF₂⁻, with 3 further water molecules: M(OH)₂–M′ in a ten-atom cage, as on a (100) face", "what_changes": "the elements", "about": "These values are gathered from the members' own records, and the series may have further members that aren't given here. A pair of members is compared in the methods that have both. The methods disagree on it if two put it in opposite orders, each by more than any stated margin, and it's otherwise too close to tell if one is within that margin. Signs are counted likewise. A percentage is null where the mean size is within the margin. Agreement between methods doesn't show that they're right.", "quantities": [{"quantity": "the free-energy barrier at 25 °C, in kJ/mol, as the largest rise from the separate reactants, their complex or an intermediate", "methods_and_checks": ["Each cluster is a free molecule, whose name gives the bond that breaks after a dash, or as atoms 1 and 2 of its SMILES, and one step's rate isn't a film's etch rate. The functionals' values are def2-TZVPD single points by PySCF 2.15.1, in SMD water unless another continuum is named, on B3LYP-D4's structures, which a learned potential proposed, and with B3LYP-D4's vibrations. Any CCSD(T) is Psi4 1.11's DLPNO, with MP2's correction to the basis limit and ωB97M-V's solvation. The separate reactants are the cluster alone, and the etchant with its waters, each at 1 mol/L but for water, which is pure. Every method's barrier is along the path whose top is the lowest found by ωB97M-V, though it may start from a minimum beside that path, and every method's highest free energy is on that same path, which needn't be the lowest by the other methods. These calculations missed their check against measurements. ωB97M-V's barriers are 13 kJ/mol (17%) off on average for molecules in water, and order 49 of 53 clearly different pairs rightly, but its differences are about as far off as the measured ones are large. Against films' etch rates it's 27 kJ/mol (30%) off for Si, Ge and their compounds, and 44 (54%) too low for metals' oxides. It orders only 24 of 35 clear pairs of films rightly, and wrongly makes nitride faster than silica in dilute HF, and Ge slower than Si in H₂O₂."], "members": [{"member": "Si(OH)₂–Si on an edge of a ten-atom cage cut from silicon and capped with H, as on a (100) face", "note": "Associative.", "ωB97M-V": 60.5, "PBE0-D3(BJ)": 60.5, "r²SCAN-D4": 47.2, "LC-ωPBE-D3(BJ)": 69.6, "ωB97M-V in C-PCM": 55.4}, {"member": "Si(OH)₂–Ge on an edge of a ten-atom cage cut from silicon and capped with H, as on a (100) face, with Si elsewhere", "note": "Associative.", "ωB97M-V": 48.8, "PBE0-D3(BJ)": 52.5, "r²SCAN-D4": 39.9, "LC-ωPBE-D3(BJ)": 62.2, "ωB97M-V in C-PCM": 45.2}, {"member": "Ge(OH)₂–Si on an edge of a ten-atom cage cut from silicon and capped with H, as on a (100) face, with Si elsewhere", "note": "Associative.", "ωB97M-V": 132.0, "PBE0-D3(BJ)": 122.7, "r²SCAN-D4": 105.3, "LC-ωPBE-D3(BJ)": 146.6, "ωB97M-V in C-PCM": 123.6}, {"member": "Ge(OH)₂–Ge on an edge of a ten-atom cage cut from germanium and capped with H, as on a (100) face", "note": "Associative.", "ωB97M-V": 124.9, "PBE0-D3(BJ)": 119.6, "r²SCAN-D4": 103.7, "LC-ωPBE-D3(BJ)": 142.5, "ωB97M-V in C-PCM": 116.7}], "agreement": {"margin": 4.0, "all methods": {"on_each_member's_sign": {"agree": 4, "disagree": 0}, "on_each_pair's_order": {"agree": 5, "disagree": 0, "too_close_to_tell": 1}}, "PBE0-D3(BJ) against ωB97M-V": {"on_each_member's_sign": {"agree": 4, "disagree": 0}, "on_each_pair's_order": {"agree": 5, "disagree": 0, "too_close_to_tell": 1}, "mean_difference": -2.73, "mean_absolute_difference_as_percent_of_the_mean_size": 5.0, "mean_absolute_difference_in_changes_between_members_as_percent_of_their_mean_size": 14.1}, "r²SCAN-D4 against ωB97M-V": {"on_each_member's_sign": {"agree": 4, "disagree": 0}, "on_each_pair's_order": {"agree": 5, "disagree": 0, "too_close_to_tell": 1}, "mean_difference": -17.5, "mean_absolute_difference_as_percent_of_the_mean_size": 19.1, "mean_absolute_difference_in_changes_between_members_as_percent_of_their_mean_size": 19.5}, "LC-ωPBE-D3(BJ) against ωB97M-V": {"on_each_member's_sign": {"agree": 4, "disagree": 0}, "on_each_pair's_order": {"agree": 6, "disagree": 0}, "mean_difference": 13.7, "mean_absolute_difference_as_percent_of_the_mean_size": 14.9, "mean_absolute_difference_in_changes_between_members_as_percent_of_their_mean_size": 8.5}, "ωB97M-V in C-PCM against ωB97M-V": {"on_each_member's_sign": {"agree": 4, "disagree": 0}, "on_each_pair's_order": {"agree": 6, "disagree": 0}, "mean_difference": -6.33, "mean_absolute_difference_as_percent_of_the_mean_size": 6.9, "mean_absolute_difference_in_changes_between_members_as_percent_of_their_mean_size": 5.6}}}, {"quantity": "the path's highest free energy above the separate reactants at 25 °C, in kJ/mol", "methods_and_checks": ["Each cluster is a free molecule, whose name gives the bond that breaks after a dash, or as atoms 1 and 2 of its SMILES, and one step's rate isn't a film's etch rate. The functionals' values are def2-TZVPD single points by PySCF 2.15.1, in SMD water unless another continuum is named, on B3LYP-D4's structures, which a learned potential proposed, and with B3LYP-D4's vibrations. Any CCSD(T) is Psi4 1.11's DLPNO, with MP2's correction to the basis limit and ωB97M-V's solvation. The separate reactants are the cluster alone, and the etchant with its waters, each at 1 mol/L but for water, which is pure. Every method's barrier is along the path whose top is the lowest found by ωB97M-V, though it may start from a minimum beside that path, and every method's highest free energy is on that same path, which needn't be the lowest by the other methods. These calculations missed their check against measurements. ωB97M-V's barriers are 13 kJ/mol (17%) off on average for molecules in water, and order 49 of 53 clearly different pairs rightly, but its differences are about as far off as the measured ones are large. Against films' etch rates it's 27 kJ/mol (30%) off for Si, Ge and their compounds, and 44 (54%) too low for metals' oxides. It orders only 24 of 35 clear pairs of films rightly, and wrongly makes nitride faster than silica in dilute HF, and Ge slower than Si in H₂O₂."], "members": [{"member": "Si(OH)₂–Si on an edge of a ten-atom cage cut from silicon and capped with H, as on a (100) face", "ωB97M-V": 60.5, "PBE0-D3(BJ)": 60.5, "r²SCAN-D4": 47.2, "LC-ωPBE-D3(BJ)": 69.6, "ωB97M-V in C-PCM": 55.4}, {"member": "Si(OH)₂–Ge on an edge of a ten-atom cage cut from silicon and capped with H, as on a (100) face, with Si elsewhere", "ωB97M-V": 48.8, "PBE0-D3(BJ)": 52.5, "r²SCAN-D4": 39.9, "LC-ωPBE-D3(BJ)": 62.2, "ωB97M-V in C-PCM": 45.2}, {"member": "Ge(OH)₂–Si on an edge of a ten-atom cage cut from silicon and capped with H, as on a (100) face, with Si elsewhere", "ωB97M-V": 132.0, "PBE0-D3(BJ)": 122.7, "r²SCAN-D4": 105.3, "LC-ωPBE-D3(BJ)": 146.6, "ωB97M-V in C-PCM": 123.6}, {"member": "Ge(OH)₂–Ge on an edge of a ten-atom cage cut from germanium and capped with H, as on a (100) face", "ωB97M-V": 124.9, "PBE0-D3(BJ)": 119.6, "r²SCAN-D4": 103.7, "LC-ωPBE-D3(BJ)": 142.5, "ωB97M-V in C-PCM": 116.7}], "agreement": {"margin": 4.0, "all methods": {"on_each_member's_sign": {"agree": 4, "disagree": 0}, "on_each_pair's_order": {"agree": 5, "disagree": 0, "too_close_to_tell": 1}}, "PBE0-D3(BJ) against ωB97M-V": {"on_each_member's_sign": {"agree": 4, "disagree": 0}, "on_each_pair's_order": {"agree": 5, "disagree": 0, "too_close_to_tell": 1}, "mean_difference": -2.73, "mean_absolute_difference_as_percent_of_the_mean_size": 5.0, "mean_absolute_difference_in_changes_between_members_as_percent_of_their_mean_size": 14.1}, "r²SCAN-D4 against ωB97M-V": {"on_each_member's_sign": {"agree": 4, "disagree": 0}, "on_each_pair's_order": {"agree": 5, "disagree": 0, "too_close_to_tell": 1}, "mean_difference": -17.5, "mean_absolute_difference_as_percent_of_the_mean_size": 19.1, "mean_absolute_difference_in_changes_between_members_as_percent_of_their_mean_size": 19.5}, "LC-ωPBE-D3(BJ) against ωB97M-V": {"on_each_member's_sign": {"agree": 4, "disagree": 0}, "on_each_pair's_order": {"agree": 6, "disagree": 0}, "mean_difference": 13.7, "mean_absolute_difference_as_percent_of_the_mean_size": 14.9, "mean_absolute_difference_in_changes_between_members_as_percent_of_their_mean_size": 8.5}, "ωB97M-V in C-PCM against ωB97M-V": {"on_each_member's_sign": {"agree": 4, "disagree": 0}, "on_each_pair's_order": {"agree": 6, "disagree": 0}, "mean_difference": -6.33, "mean_absolute_difference_as_percent_of_the_mean_size": 6.9, "mean_absolute_difference_in_changes_between_members_as_percent_of_their_mean_size": 5.6}}}]}